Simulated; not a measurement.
{"formula": "Ca4ScSn3", "space_group": "I4/mcm", "property": "Bader charges", "method": {"name": "r²SCAN, with Bader's analysis of the density", "program": "our DFT code", "known_error": "In our tests on over 100 crystals, our DFT code's and VASP's mean charges of an element differed by 0.01 e in the median, and by about 0.3 e at most, in perchlorates, where our DFT code's match a calculation with all the electrons."}, "notes": ["Sites are numbered by element in the order of the structure's list, and are given only where an element's atoms differ by 0.05 e or more.", "A Bader charge is not an oxidation state: in a salt it's usually smaller, and in an alloy it also counts how the atoms share the space.", "Our own script averages the atoms' charges, and gives any maximum of the density on a bond between two like atoms of a non-metal or metalloid to those atoms.", "Electrons between the atoms, as in an electride, count as an atom's unless the density has a maximum there.", "The values leave out spin–orbit coupling."], "values": {"mean_charges_e": {"Ca": 1.34, "Sc": 1.38, "Sn": -2.24}, "charges_of_unlike_sites_e": {"Sn1": -1.87, "Sn2": -2.43}, "mean_basin_volumes_Å3": {"Ca": 16.2, "Sc": 14.8, "Sn": 51.3}}, "structure": {"cell": {"a": 12.215, "c": 6.265}, "sites": [["Ca", "16k", 0.0854, 0.2139, 0], ["Sc", "4b", 0, 0.5, 0.25], ["Sn", "4a", 0, 0, 0.25], ["Sn", "8h", 0.1461, 0.6461, 0]], "relaxed_in": "r²SCAN", "starting_structure": "a guess, made by putting other elements into another crystal's structure, and relaxing or resizing it with learned potentials"}, "ground_state": {"method": "r²SCAN", "program": "our DFT code", "energy_above_hull_meV_per_atom": 0, "magnetic_order": "none"}, "run_times": {"this_property": ["Our DFT code, r²SCAN single point with Bader charges (16 atoms, 180 k-points): 46 s on 4 vCPUs (AMD EPYC)."]}}